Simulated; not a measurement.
{"formula": "Sn7Te10", "space_group": "R-3m", "property": "phonon spectrum", "method": {"name": "harmonic phonons by finite displacements in r²SCAN+rVV10", "program": "The DFT code for the forces and phonopy 4.13 for the interpolation, with our own scripts for the force constants and sums", "known_error": "In our tests on crystals that r²SCAN makes metals without moments, the entropy at 298 K was typically 2% from the measured one and at worst 13% too low (13 crystals), the highest optical frequency at Γ, without any longitudinal shift, typically 4% and at worst 14% (14), and the zone's boundary wasn't tested."}, "notes": ["The force constants are from frozen waves at 4 distinct wavevectors, on a superlattice that is at least 8 Å across. One 10.5 Å across wasn't run, since it might have passed our limits on one calculation's memory, time or number of runs.", "The k-mesh stands for a supercell 43 Å across, and not the 48 or more that we aim at in a metal, to keep within our limits on one calculation's memory and time. The softest waves were calculated again with more k-points.", "The electrons are smeared by 0.15 eV, which weakens any anomaly that comes from the Fermi surface.", "The sums over the modes are given whether or not the crystal survives to each temperature, and leave out anharmonicity, thermal expansion and the electrons' part.", "The k-points can move a metal's low modes far: in our tests a denser mesh raised one by half in one metal, and made a large imaginary one real in another.", "An instability that the Fermi surface causes between the calculated wavevectors could be missed, as could a weak one to a uniform strain.", "The Debye temperature is that of a Debye spectrum with the same mean frequency, and can lie far from the usual one, which rests on the sound waves.", "The dispersion's lines are in the reciprocal axes of the conventional cell, and run from Γ up to the wave that doubles the primitive cell. A point with * is interpolated, which is least sure for the lowest branches, and can make a real mode imaginary. On a superlattice under 10 Å across, a low mode with * can be off by half or more, as one was in our test of HfVGe.", "Wavevectors q are in the reciprocal axes of the conventional cell.", "The values leave out spin–orbit coupling."], "caution": "Some of these results are doubtful; see the notes after them.", "values": {"has_imaginary_modes": null, "highest_frequency_cm-1": 169, "optical_frequencies_at_gamma_cm-1": [11, 11, 12, 12, 20, 22, 29, 29, 33, 33, 41, 41, 46, 54, 54, 59, 63, 63, 74, 80, 96, 96, 96, 96, 96, 96, 98, 98, 101, 108, 108, 110, 110, 117, 119, 119, 120, 120, 122, 122, 122, 122, 151, 152, 163, 166, 168, 169], "frequencies_at_zone_boundary_cm-1": {"q = (0, 0, 3/2)": [4, 4, 5, 5, 11, 12, 16, 16, 23, 26, 26, 35, 35, 40, 40, 45, 56, 56, 57, 59, 62, 75, 79, 96, 96, 96, 96, 97, 97, 99, 99, 101, 108, 108, 110, 110, 116, 118, 118, 121, 121, 121, 121, 122, 122, 150, 152, 162, 165, 168, 169], "q = (1/2, 0, 1/2)": [39, 41, 42, 43, 44, 45, 51, 53, 56, 57, 60, 61, 62, 65, 65, 66, 69, 70, 78, 80, 83, 98, 99, 100, 100, 102, 103, 104, 104, 105, 106, 109, 110, 111, 112, 113, 114, 115, 116, 116, 116, 116, 119, 119, 122, 136, 138, 145, 152, 154, 155], "q = (0, 1/2, 1)": [40, 41, 41, 42, 45, 46, 51, 53, 56, 57, 60, 61, 62, 66, 66, 66, 69, 70, 78, 80, 83, 98, 99, 100, 100, 102, 103, 104, 104, 104, 106, 109, 110, 112, 112, 113, 113, 115, 115, 116, 116, 117, 118, 119, 122, 136, 138, 145, 152, 154, 155]}, "dispersion_cm-1": {"(ζ, 0, 0)": {"ζ = 0": [0, 0, 0, 11, 11, 12, 12, 20, 22, 29, 29, 33, 33, 41, 41, 45, 54, 54, 59, 63, 63, 74, 79, 95, 95, 96, 96, 96, 96, 98, 98, 101, 108, 108, 110, 110, 117, 119, 119, 120, 120, 122, 122, 122, 122, 151, 152, 163, 166, 168, 169], "ζ = 3/4*": [36, 37, 38, 39, 40, 41, 42, 45, 46, 47, 48, 50, 56, 57, 59, 61, 64, 69, 71, 73, 74, 88, 89, 90, 93, 93, 95, 95, 95, 96, 107, 109, 112, 114, 115, 115, 117, 118, 118, 122, 123, 124, 125, 127, 129, 144, 145, 147, 147, 148, 148], "ζ = 3/2": [39, 41, 42, 43, 44, 45, 51, 53, 56, 57, 60, 61, 62, 65, 65, 66, 69, 70, 78, 80, 83, 98, 99, 100, 100, 102, 103, 104, 104, 105, 106, 109, 110, 111, 112, 113, 114, 115, 116, 116, 116, 116, 119, 119, 122, 136, 138, 145, 152, 154, 155]}, "(ζ, ζ, 0)": {"ζ = 0": [0, 0, 0, 11, 11, 12, 12, 20, 22, 29, 29, 33, 33, 41, 41, 45, 54, 54, 59, 63, 63, 74, 79, 95, 95, 96, 96, 96, 96, 98, 98, 101, 108, 108, 110, 110, 117, 119, 119, 120, 120, 122, 122, 122, 122, 151, 152, 163, 166, 168, 169], "ζ = 1/3*": [51, 51, 52, 52, 54, 54, 56, 56, 60, 60, 61, 61, 61, 71, 71, 74, 74, 84, 84, 84, 84, 95, 96, 96, 97, 98, 98, 99, 101, 101, 105, 112, 112, 112, 115, 115, 116, 122, 122, 124, 124, 124, 124, 125, 125, 135, 136, 136, 137, 137, 137], "ζ = 1/2": [39, 41, 42, 43, 44, 45, 51, 53, 56, 57, 60, 61, 62, 65, 65, 66, 69, 70, 78, 80, 83, 98, 99, 100, 100, 102, 103, 104, 104, 105, 106, 109, 110, 111, 112, 113, 114, 115, 116, 116, 116, 116, 119, 119, 122, 136, 138, 145, 152, 154, 155]}, "(0, 0, ζ)": {"ζ = 0": [0, 0, 0, 11, 11, 12, 12, 20, 22, 29, 29, 33, 33, 41, 41, 45, 54, 54, 59, 63, 63, 74, 79, 95, 95, 96, 96, 96, 96, 98, 98, 101, 108, 108, 110, 110, 117, 119, 119, 120, 120, 122, 122, 122, 122, 151, 152, 163, 166, 168, 169], "ζ = 3/4*": [2, 2, 5, 8, 8, 15, 15, 17, 23, 27, 27, 34, 34, 40, 40, 45, 55, 55, 58, 61, 63, 75, 79, 96, 96, 96, 96, 96, 96, 99, 99, 101, 108, 108, 110, 110, 117, 118, 118, 120, 120, 122, 122, 123, 123, 151, 152, 163, 166, 168, 169], "ζ = 3/2": [4, 4, 5, 5, 11, 12, 16, 16, 23, 26, 26, 35, 35, 40, 40, 45, 56, 56, 57, 59, 62, 75, 79, 96, 96, 96, 96, 97, 97, 99, 99, 101, 108, 108, 110, 110, 116, 118, 118, 121, 121, 121, 121, 122, 122, 150, 152, 162, 165, 168, 169]}}, "density_of_states": {"bin_width_cm-1": 10, "percent_of_modes": [0, 0, 1, 3, 10, 10, 10, 5, 3, 13, 7, 16, 10, 3, 6, 2, 0]}, "mean_frequency_cm-1": 91, "mean_frequency_by_element_cm-1": {"Sn": 93, "Te": 90}, "debye_temperature_of_the_mean_frequency_K": 175, "widest_gap_cm-1": 0, "zero_point_energy_meV_per_atom": 17.0, "vibrational_free_energy_meV_per_atom": {"50 K": 15, "100 K": 7, "200 K": -25, "298 K": -69, "600 K": -248, "1000 K": -546}, "vibrational_entropy_J_per_K_mol_atoms": {"50 K": 9.4, "100 K": 22.1, "200 K": 38.0, "298 K": 47.6, "600 K": 64.9, "1000 K": 77.6}, "isochoric_heat_capacity_J_per_K_mol_atoms": {"50 K": 14.6, "100 K": 21.4, "200 K": 24.0, "298 K": 24.5, "600 K": 24.8, "1000 K": 24.9}, "isochoric_specific_heat_at_298_K_J_per_g_K": 0.198, "mean_on_site_force_constant_N_per_m": {"Sn": 71, "Te": 68}, "rms_displacement_along_one_axis_at_298_K_Å": null, "rms_displacement_along_one_axis_at_0_K_Å": null, "rms_displacement_by_axis_at_298_K_Å": null}, "structure": {"cell": {"a": 4.272, "c": 102.278}, "sites": [["Sn", "3a", 0, 0, 0], ["Sn", "6c", 0, 0, 0.2346], ["Sn", "6c", 0, 0, 0.2955], ["Sn", "6c", 0, 0, 0.4699], ["Te", "6c", 0, 0, 0.0538], ["Te", "6c", 0, 0, 0.1177], ["Te", "6c", 0, 0, 0.1807], ["Te", "6c", 0, 0, 0.3512], ["Te", "6c", 0, 0, 0.416]], "relaxed_in": "r²SCAN+rVV10", "starting_structure": "a guess, made by putting other elements into another crystal's structure, and relaxing or resizing it with learned potentials"}, "ground_state": {"method": "r²SCAN+rVV10", "program": "dft", "energy_above_hull_meV_per_atom": 2, "magnetic_order": "none"}, "notes_on_the_results": {"notes": ["The mode of 4 cm⁻¹ at q = (0, 0, 3/2) is within the calculation's noise of zero, and so might be imaginary.", "The zone's boundary is listed only where a wave doubles the cell. The softest mode there has 60% of its kinetic energy on Te and 40% on Sn, and moves the atoms mostly perpendicular to c.", "The spectrum has no gap wider than 6 cm⁻¹.", "A mode at Γ or on the zone's boundary is too soft, beside the calculation's noise, to be sure of its frequency or that it's real, so the displacements are unsettled and may be far off, and the sums at 50 to 200 K are less sure than the rest."]}, "run_times": {"this_property": ["r²SCAN+rVV10 single point, 74 runs: from 17 s (17 atoms, 200 k-points) to 6.0 min (34 atoms, 196 k-points) on 16 vCPUs (Intel Xeon), summing to 3.3 h.", "phonopy, phonon spectrum and thermal properties from given force constants (17 atoms): 2 s on 4 vCPUs (AMD EPYC).", "phonopy, phonon density of states from given force constants (17 atoms): 2 s on 4 vCPUs (AMD EPYC).", "phonopy, phonon dispersion from given force constants (17 atoms): 1 s on 4 vCPUs (AMD EPYC).", "Together these used 53 vCPU-hours."]}}